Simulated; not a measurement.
{"property": "how strain changes a point defect's energies", "host": "zinc-blende GaAs", "formula": "GaAs", "defect": "an interstitial Ag", "symbol": "Ag_i", "method": "Plane-wave PAW DFT, in a supercell of 256 sites with one k-point away from Γ, Gaussian smearing of 0.01 eV and no symmetry, at 0 K and without vibrations, dispersion or spin–orbit coupling. Each charge starts from its own lowest site, structure and spin, which a search of many sites, rebonded shapes and random moves had found in r²SCAN and HSE06, without strain. Other low shapes or spins were tried again here, and any that came lower was taken. HSE06 relaxed the atoms to 0.005 eV/Å without strain, and to 0.01 at each strain of the series. DD-r²SCAN and r²SCAN each moved the atoms again, without strain. Each method has its own lattice and elastic constants, and its cutoff's middle is 390 eV in HSE06, 450 eV in DD-r²SCAN and 450 eV in r²SCAN. DD-r²SCAN is a dielectric-dependent global hybrid on r²SCAN, whose 8.6% of exact exchange is the inverse of r²SCAN's optical permittivity. G₀W₀ gives only the slope of the host's gap, on r²SCAN's orbitals and lattice and among 6×6×6 k-points, and warned that its gap or screening isn't converged. Each relaxed cell was searched for lower electronic states. A strained one starts from the unstrained structure and magnetic order, so another form may come lower under strain. Dipoles come from the stress less the perfect supercell's, averaged over the defect's own symmetry. Charged formation energies have Kumagai and Oba's correction, with r²SCAN's static permittivity and its slope in the strain. Their dipoles take the band edge's own slope, in place of the program's estimated offset.", "known_error": "Against measurements, and as a share of their mean size, HSE06 missed the volumes of 12 dopants in Si, Ge, GaAs and diamond by 20% on average, the pressure shifts of 16 levels in Si, Ge, GaAs and InP by 19%, and the traceless dipoles of 6 defects in Si and diamond by 26%, with every clear sign right. Most of those levels' shifts are largely the band's own. No other host was checked, and so no oxide or nitride.", "definitions": "Strain and stress are positive in tension. The conventional cell's a lies along x and its b in the plane of x and y, and tensors are listed as xx, yy, zz, yz, xz and xy. The elastic dipole is minus the formation energy's slope in the strain, with the atoms' chemical potentials fixed. The relaxation volume is that energy's slope in the pressure, where 1 Å³ is 6.24 meV/GPa. It's the crystal's change of volume at a fixed number of sites. An atom's listed neighbours are only its nearest, and may leave out bonds that are over about a tenth longer. A charged defect's values depend on where its electrons go, and have the Fermi level tied to the valence band's top unless they name the conduction band. Where a strain splits either edge, dipoles and slopes take its mean, while the series takes the highest valence state and the lowest conduction one. Under biaxial strain the crystal is a film on the named plane with a free face, and under uniaxial stress a bar along the named direction with free sides, both by linear elasticity.", "notes": [], "host_crystal": {"space_group": "F-43m", "a_b_c_Å": {"HSE06": [5.684, 5.684, 5.684], "DD-r²SCAN": [5.658, 5.658, 5.658], "r²SCAN": [5.668, 5.668, 5.668]}, "volume_per_atom_Å3": {"HSE06": 22.95, "DD-r²SCAN": 22.64, "r²SCAN": 22.76}, "bulk_modulus_GPa": {"HSE06": 72, "DD-r²SCAN": 75, "r²SCAN": 72}, "elastic_constants_in_HSE06_GPa": {"C11": 117, "C12": 50, "C44": 60}, "band_gap_eV": {"HSE06": 1.28, "DD-r²SCAN": 1.4, "r²SCAN": 0.96}, "gap_under_pressure_meV_per_GPa": {"HSE06": 117.0, "DD-r²SCAN": 113.9, "r²SCAN": 110.7, "G₀W₀": 123.9}, "dipole_to_add_per_unit_charge_for_the_conduction_band_in_HSE06_eV": [8.4, 8.4, 8.4, 0.0, 0.0, 0.0]}, "states": [{"charge": 1, "net_spin_μB": 0, "structure_in_HSE06": {"point_group_within_0.04_Å": "-43m", "in_words": "One Ag lies between the sites, with 4 Ga at 2.63 Å and 6 As at 2.89 Å.", "nearest_atoms_Å": ["Ag 0.00 0.00 0.00", "Ga 1.52 -1.52 1.52", "Ga -1.52 1.52 1.52", "Ga -1.52 -1.52 -1.52", "Ga 1.52 1.52 -1.52", "As 2.89 0.00 0.00", "As 0.00 -2.89 0.00", "As 0.00 2.89 0.00", "As -2.89 0.00 0.00", "As 0.00 0.00 2.89", "As 0.00 0.00 -2.89"]}, "Bader_charges_and_volumes_in_HSE06": "Ag +0.15 e and 17.3 Å³; the perfect host's As -0.82 e and 29.4 Å³; the perfect host's Ga +0.82 e and 16.5 Å³", "elastic_dipole_eV": {"HSE06": [8.0, 8.0, 8.0, 0.0, 0.0, 0.0], "DD-r²SCAN": [8.3, 8.3, 8.3, 0.0, 0.0, 0.0], "r²SCAN": [8.2, 8.2, 8.2, 0.0, 0.0, 0.0]}, "relaxation_volume_Å3": {"HSE06": 17.7, "DD-r²SCAN": 17.8, "r²SCAN": 18.2}, "relaxation_volume_with_the_Fermi_level_at_the_conduction_band_Å3": {"HSE06": 36.5, "DD-r²SCAN": 36.1, "r²SCAN": 36.0}, "slopes_of_the_formation_energy": {"meV_per_%_of_biaxial_strain": {"(0 0 1)": {"HSE06": -92, "DD-r²SCAN": -95, "r²SCAN": -95}}, "meV_per_%_of_strain_under_uniaxial_stress": {"[1 1 0]": {"HSE06": -45, "DD-r²SCAN": -47, "r²SCAN": -46}}}}], "agreement_of_the_methods": "Each of the defect's volumes and slopes has 3 methods. Of the 4 that aren't close to zero, they agree on every sign, and their range is a median 3% of the largest size.", "series_in_HSE06": {"hydrostatic_pressure": {"volume_change_%": [-1.5, 0.0, 1.5], "pressure_GPa": [1.12, 0.0, -1.04], "band_gap_eV": [1.413, 1.285, 1.158], "charge_+1": {"change_in_formation_energy_meV": [122, 0, -116], "the_same_at_the_conduction_band_meV": [250, 0, -242], "mean_distance_from_Ag_to_its_4_nearest_Ga_Å": [2.616, 2.626, 2.636]}}, "biaxial_strain_on_(0 0 1)": {"strain_%": [-2.0, -1.0, 0.0, 1.0, 2.0], "stress_GPa": [-2.67, -1.29, 0.0, 1.2, 2.32], "volume_change_per_unit_strain": 1.15, "band_gap_eV": [1.392, 1.342, 1.285, 1.114, 0.947], "rise_of_the_valence_top_beyond_its_mean_slope_meV": [82, 39, 0, 72, 141], "what_spin–orbit_coupling_would_add_to_that_rise_meV": [1, 1, 0, -29, -48], "charge_+1": {"change_in_formation_energy_meV": [267, 131, 0, -19, -42], "the_same_at_the_conduction_band_meV": [374, 188, 0, -190, -380], "mean_distance_from_Ag_to_its_4_nearest_Ga_Å": [2.611, 2.619, 2.626, 2.634, 2.642]}}, "uniaxial_stress_along_[1 1 0]": {"strain_%": [-1.0, 0.0, 1.0], "stress_GPa": [-1.25, 0.0, 1.19], "volume_change_per_unit_strain": 0.56, "band_gap_eV": [1.27, 1.285, 1.2], "rise_of_the_valence_top_beyond_its_mean_slope_meV": [59, 0, 34], "what_spin–orbit_coupling_would_add_to_that_rise_meV": [-24, 0, -7], "charge_+1": {"change_in_formation_energy_meV": [104, 0, -11], "the_same_at_the_conduction_band_meV": [89, 0, -96], "mean_distance_from_Ag_to_its_4_nearest_Ga_Å": [2.623, 2.626, 2.63]}}}, "run_times": ["r²SCAN relaxation and search for lower states of the perfect supercell, in the DFT code (256 atoms): 281 s on 32 vCPUs (AMD EPYC).", "r²SCAN relaxation, in the DFT code, 2 runs (257 atoms): 382 to 562 s each on 16 vCPUs (AMD EPYC 9755, Intel Xeon 6975P-C).", "HSE06 relaxation and search for lower states of the perfect supercell, in the DFT code (256 atoms): 90 s on one H200.", "HSE06 relaxation and search for lower states, in the DFT code (257 atoms): 103 s on one H100.", "HSE06 relaxations and searches for lower states under strain of the perfect supercell, in the DFT code, 3 runs (256 atoms): 169 to 311 s each on one H200.", "HSE06 relaxations and searches for lower states under strain, in the DFT code (257 atoms): 745 s on one H100.", "DD-r²SCAN relaxation and search for lower states of the perfect supercell, in the DFT code (256 atoms): 122 s on one H200.", "DD-r²SCAN relaxation and search for lower states, in the DFT code (257 atoms): 148 s on one H100.", "r²SCAN relaxation and search for lower states, in the DFT code (257 atoms): 695 s on 32 vCPUs (AMD EPYC 9755)."]}